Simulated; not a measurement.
{"property": "nucleation of a metal on a surface: a small cluster, flat against heaped", "metal": "Ag", "atoms": 2, "substrate": "β-Si₃N₄(10-10) with 4.5 NH₂ and 4.5 NH per nm²", "series": ["Ag clusters on β-Si₃N₄(10-10) with 4.5 NH₂ and 4.5 NH per nm², by the number of atoms", "Clusters of 2 atoms on β-Si₃N₄(10-10) with 4.5 NH₂ and 4.5 NH per nm², by the metal", "Clusters of 2 Ag atoms, by the substrate"], "slab": "The slab was cut from the bulk crystal, with six planes of Si. Its lowest layers are held at the bulk's places, and their cut bonds are capped with H. Its top was annealed with the learned potential PET-MAD-S 1.6, and r²SCAN+rVV10 then chose among several forms. Its cell has 120 atoms.", "method": "Plane-wave PAW DFT, with a dipole correction, a 2×2 k-mesh and 0.03 eV of Gaussian smearing, from which the energies are extrapolated to none. r²SCAN+rVV10 (cutoff 510 eV) chose the structures. PBEsol (510 eV) and rev-vdW-DF2 (510 eV) relaxed those again wherever they give a value, with no wider search. All are on r²SCAN+rVV10's lattice. HSE06+D3(BJ) (510 eV) gives single points on r²SCAN+rVV10's structures. In the DFT code each final energy had a search for lower electronic states with collinear spins, which doesn't try every magnetic order. There is no spin–orbit, zero-point or thermal term, and no vibrations were calculated. The free atom is in each method's lowest state, which needn't be the real atom's.", "search": "The learned potentials PET-MAD-S v1.6.0 and PET-OMat-S v1.0.0 (with D3) and a third one relaxed 350 random, grown and altered starts, and any that split or came within 4.3 Å of its periodic image was dropped. r²SCAN+rVV10 at 450 eV on a 1×1 k-mesh shifted off Γ began to relax 16 of their low structures, and went on with 7, of which 4 had the full settings. A potential also chose some of the relaxations' steps, but every structure here ends on DFT's own forces (at most 0.06 eV/Å, or 0.08 in the other relaxed methods).", "definitions": "A cluster is heaped if an atom sits on top of others, or stands over 1.2 Å above one and clearly further from the slab, so an upright one counts. Any other is called flat, and can be tilted, puckered or even three-dimensional. Either may be a saddle. One under which a bond of the slab has parted counts apart, as reacted. Reactions, alloying and defects weren't searched for. But for their difference, the energies are of the lower of flat and heaped, and a positive binding is a gain.", "known_errors": "This method missed our own marks against measurements. In r²SCAN+rVV10, dimers' binding on metals had a median error of 47% (0.09 eV; always guessing the measured median gives 34%), too strong in 6 of 14, with the right sign in 10 of 11 changes over 0.1 eV. Lone atoms' binding, nearly all on metals, had a median error of 26% (0.53 eV; always guessing the measured median gives 15%), too strong in 21 of 26, with the right sign in 48 of 62 changes over 0.1 eV. Whether the flat cluster of six is the lower gave the observed wetting in 50 of 59 pairs, and wrongly said 'wets' in 9 and 'does not wet' in 0, while guessing that metals alone are wetted gets 50. No nitride, silica or passivated face was among these. A search of twice the effort from another seed, on 25 random pairs of this sort, ended over 0.1 eV lower for 8 of 129 structures and as much higher for 1 (by at most 1.2 eV, or 11% of that one's binding against free atoms). It found 6 forms that the first hadn't, and missed 3. With a denser mesh (and a metal one layer thicker) or a wider sheet, the binding per atom of 12 clusters of four against free atoms moved by at most 0.09 eV (2%). Heaped less flat moved by at most 0.11 eV (10% of its mean size), but for one case whose new search missed the lowest heap, by 2.0 eV.", "doubts": ["Some of these results are doubtful; see the notes after them."], "energies_eV": {"heaped less flat, for the whole cluster (positive if flat is lower)": {"r²SCAN+rVV10": 0.47, "PBEsol": 0.45, "rev-vdW-DF2": 0.37, "HSE06+D3(BJ)": 0.35}, "binding per atom, against lone adatoms": {"r²SCAN+rVV10": 1.08, "PBEsol": 1.21, "rev-vdW-DF2": 1.09, "HSE06+D3(BJ)": 1.06}, "binding of the last atom, against a lone adatom": {"r²SCAN+rVV10": 2.16, "PBEsol": 2.41, "rev-vdW-DF2": 2.18, "HSE06+D3(BJ)": 2.12}, "energy per atom over the bulk metal": {"r²SCAN+rVV10": 1.37, "PBEsol": 1.34, "rev-vdW-DF2": 1.13}, "binding per atom, against free atoms": {"r²SCAN+rVV10": 1.8, "PBEsol": 1.75, "rev-vdW-DF2": 1.63, "HSE06+D3(BJ)": 1.66}}, "agreement_on_the_sign": {"heaped less flat, for the whole cluster (positive if flat is lower)": "all 4 methods agree", "binding per atom, against lone adatoms": "all 4 methods agree"}, "structures_in_r²SCAN+rVV10": {"surface_cell_ang": [[11.56, 0.0], [-1.57, 11.45]], "flat": {"shape": "a line", "raised_atoms": 0, "distances_between_neighbours_ang": [2.59], "each_atom's_nearest_in_the_slab_ang": ["N 2.41, H 2.69, H 2.71, H 2.72", "N 2.33, H 2.51, H 2.54"], "heights_over_the_clean_slab's_highest_atom_but_H_ang": [0.58, 0.61], "largest_move_of_a_slab_atom_but_H_ang": 0.4, "bader_charge_e": -0.1, "atoms'_Hirshfeld_moments_muB": [0.0, 0.0], "moment_of_the_cell_muB": 0.0, "highest_filled_and_lowest_empty_level_on_the_mesh_from_the_vacuum_eV": [-4.1, -1.32], "binding_within_the_cluster_lifted_off_and_frozen_eV": 1.76, "binding_of_that_frozen_cluster_to_the_slab_eV": 1.84, "distance_to_its_periodic_image_ang": 10.0, "atoms_from_its_middle_ang": ["Ag 0.87 0.96 -0.01", "Ag -0.87 -0.96 0.01"], "nearest_slab_atoms_ang": ["N -2.39 -2.65 -0.54", "N 2.36 2.78 -0.56", "H -1.04 0.64 -1.91", "H 0.82 -0.98 -1.88", "H 1.76 3.52 -0.19", "H 3.64 0.53 -0.26", "H -2.02 -3.52 -0.16", "H -3.30 -2.42 -0.15", "H 3.24 2.76 -0.06", "H -4.01 -0.46 -0.09", "N 1.48 1.83 -3.04", "Si -2.43 -2.70 -2.29", "H 0.06 -4.14 -0.03", "H -0.51 4.01 -0.26"]}, "heaped": {"shape": "a line", "raised_atoms": 1, "distances_between_neighbours_ang": [2.55], "each_atom's_nearest_in_the_slab_ang": ["N 2.26, H 2.41, H 2.60", "H 2.96, H 3.07, H 3.31"], "heights_over_the_clean_slab's_highest_atom_but_H_ang": [-0.25, 1.86], "largest_move_of_a_slab_atom_but_H_ang": 0.1, "bader_charge_e": -0.07, "atoms'_Hirshfeld_moments_muB": [0.0, 0.0], "moment_of_the_cell_muB": 0.0, "highest_filled_and_lowest_empty_level_on_the_mesh_from_the_vacuum_eV": [-4.59, -1.77], "binding_within_the_cluster_lifted_off_and_frozen_eV": 1.78, "binding_of_that_frozen_cluster_to_the_slab_eV": 1.36, "distance_to_its_periodic_image_ang": 10.5, "atoms_from_its_middle_ang": ["Ag 0.65 -0.30 -1.05", "Ag -0.65 0.30 1.05"], "nearest_slab_atoms_ang": ["N 1.63 -0.82 -3.02", "H -0.90 1.21 -2.12", "H 2.33 -1.48 -2.64", "N -0.62 1.14 -3.09", "H -1.31 -2.25 -0.27", "H -3.29 -0.51 -0.28", "N -0.25 -2.88 -3.01", "Si 0.64 -1.84 -4.06", "Si 2.61 0.46 -3.71"]}}, "states_in_HSE06+D3(BJ)": {"flat": {"moment_of_the_cell_muB": 0.0, "highest_filled_and_lowest_empty_level_on_the_mesh_from_the_vacuum_eV": [-4.17, -1.16]}, "heaped": {"moment_of_the_cell_muB": 0.0, "highest_filled_and_lowest_empty_level_on_the_mesh_from_the_vacuum_eV": [-4.68, -1.53]}, "clean slab": {"band_edges_from_the_vacuum_on_a_2x2_mesh_through_Gamma_eV": [-5.44, -0.76]}, "D3's_part_of_heaped_less_flat_which_can_jump_with_coordination_eV": 0.07}, "lone_adatom": {"binding_against_the_free_atom_eV": {"r²SCAN+rVV10": 0.72, "PBEsol": 0.54, "rev-vdW-DF2": 0.54, "HSE06+D3(BJ)": 0.6}, "in_r²SCAN+rVV10": {"each_atom's_nearest_in_the_slab_ang": ["N 2.37, H 2.54, H 2.64"], "heights_over_the_clean_slab's_highest_atom_but_H_ang": [0.55], "largest_move_of_a_slab_atom_but_H_ang": 0.1, "bader_charge_e": -0.06, "atoms'_Hirshfeld_moments_muB": [0.7], "moment_of_the_cell_muB": 1.0, "highest_filled_and_lowest_empty_level_on_the_mesh_from_the_vacuum_eV": [-3.68, -2.43]}}, "free_atom's_unpaired_electrons": {"r²SCAN+rVV10": 1.0, "PBEsol": 1.0, "rev-vdW-DF2": 1.0, "HSE06+D3(BJ)": 1.0}, "bulk_metal_cohesive_energy_eV": {"r²SCAN+rVV10": 3.17, "PBEsol": 3.09, "rev-vdW-DF2": 2.77}, "clean_slab_in_r²SCAN+rVV10": {"band_edges_from_the_vacuum_on_a_2x2_mesh_through_Gamma_eV": [-4.8, -0.71]}, "notes_on_the_results": {"doubts": ["Under the flat cluster, a slab atom over 4.5 Å away moved by 1.2 Å, so its energy may include a change of the surface itself."]}, "run_times": ["relaxations with a learned potential, and not DFT, 5 runs (121 to 122 atoms): 1 to 14 s each on one shared H100.", "search for a cluster's structures on the learned potential PET-MAD-S v1.6.0, 2 runs (121 to 122 atoms): 449 to 671 s each on 8 vCPUs (AMD EPYC, Intel Xeon).", "search for a cluster's structures on the learned potential PET-OMat-S v1.0.0, 2 runs (121 to 122 atoms): 555 to 1,189 s each on 8 vCPUs (AMD EPYC).", "r²SCAN+rVV10 points of a first look at a cluster, in the DFT code, 7 runs (121 to 122 atoms): 10 to 21 s each on one H100.", "r²SCAN+rVV10 points of a first look at a cluster (first steps chosen on PET-MAD-S v1.6.0, corrected to them), in the DFT code, 8 runs (121 to 122 atoms): 20 to 23 s each on one H100.", "r²SCAN+rVV10 points of a first look at a cluster (first steps chosen on PET-OMat-S v1.0.0, corrected to them), in the DFT code, 9 runs (121 to 122 atoms): 18 to 49 s each on one H100.", "r²SCAN+rVV10 points that relax a cluster, in the DFT code, 3 runs (121 to 122 atoms): 12 to 20 s each on one H100.", "r²SCAN+rVV10 points that relax a cluster (first steps chosen on PET-OMat-S v1.0.0, corrected to them), in the DFT code, 2 runs (122 atoms): 17 to 20 s each on one H100.", "r²SCAN+rVV10 points that relax a cluster (first steps chosen on PET-MAD-S v1.6.0, corrected to them), in the DFT code, 3 runs (121 to 122 atoms): 15 to 48 s each on one H100.", "r²SCAN+rVV10 points that relax a cluster, with the search for lower states, in the DFT code, 2 runs (121 to 122 atoms): 20 to 25 s each on one H100.", "r²SCAN+rVV10 points that relax a cluster, with the search for lower states (first steps chosen on PET-MAD-S v1.6.0, corrected to them), in the DFT code, 4 runs (121 to 122 atoms): 27 to 44 s each on one H100.", "PBEsol points that relax a cluster, with the search for lower states (first steps chosen on PET-MAD-S v1.6.0, corrected to them), in the DFT code, 2 runs (122 atoms): 24 to 38 s each on one H100.", "rev-vdW-DF2 points that relax a cluster, with the search for lower states (first steps chosen on PET-MAD-S v1.6.0, corrected to them), in the DFT code, 2 runs (122 atoms): 29 s each on one H100.", "HSE06+D3(BJ) single point of a cluster on its slab, with the search for lower states, in the DFT code, 3 runs (121 to 122 atoms): 34 to 55 s each on one H100.", "r²SCAN+rVV10 single points of a cluster lifted off its slab, with the search for lower states, in the DFT code, 2 runs (2 atoms): 9 s each on one H100.", "r²SCAN+rVV10 relaxation of a clean slab (120 atoms): 208 s on 16 vCPUs (Intel Xeon).", "test of whether clusters break a slab's bonds, on the learned potential PET-MAD-S v1.6.0 (124 atoms): 518 s on 4 vCPUs (AMD EPYC).", "test of whether clusters break a slab's bonds, on the learned potential PET-OMat-S v1.0.0 (124 atoms): 364 s on 4 vCPUs (AMD EPYC).", "drawing of a cluster's random starts, 14 runs (121 to 126 atoms): 2 to 4 s each on 4 vCPUs (AMD EPYC, Intel Xeon).", "PBEsol relaxation of a clean slab, 2 runs (120 atoms): 81 to 234 s each on 16 vCPUs (Intel Xeon).", "PBEsol points that relax a cluster, with the search for lower states, in the DFT code (121 atoms): 30 s on one H100.", "rev-vdW-DF2 relaxation of a clean slab, 2 runs (120 atoms): 147 to 148 s each on 16 vCPUs (AMD EPYC, Intel Xeon).", "rev-vdW-DF2 points that relax a cluster, with the search for lower states, in the DFT code (121 atoms): 34 s on one H100.", "r²SCAN+rVV10 single point of a clean slab, with the search for lower states, in the DFT code (120 atoms): 169 s on 16 vCPUs (Intel Xeon).", "r²SCAN+rVV10 states of a free atom in the DFT code (1 atoms): 31 s on 8 vCPUs (AMD EPYC).", "r²SCAN+rVV10 relaxation of a bulk metal in the DFT code (1 atoms): 9 s on 8 vCPUs (AMD EPYC).", "r²SCAN+rVV10 single point of a clean slab, for its band edges, in the DFT code (120 atoms): 8 s on one H200.", "PBEsol single point of a clean slab, with the search for lower states, in the DFT code (120 atoms): 57 s on 16 vCPUs (AMD EPYC).", "PBEsol states of a free atom in the DFT code (1 atoms): 12 s on 8 vCPUs (AMD EPYC).", "PBEsol relaxation of a bulk metal in the DFT code (1 atoms): 8 s on 8 vCPUs (AMD EPYC).", "rev-vdW-DF2 single point of a clean slab, with the search for lower states, in the DFT code (120 atoms): 72 s on 16 vCPUs (AMD EPYC).", "rev-vdW-DF2 states of a free atom in the DFT code (1 atoms): 23 s on 8 vCPUs (AMD EPYC).", "rev-vdW-DF2 relaxation of a bulk metal in the DFT code (1 atoms): 9 s on 8 vCPUs (AMD EPYC).", "HSE06+D3(BJ) single point of a clean slab, with the search for lower states, in the DFT code (120 atoms): 41 s on one H200.", "HSE06+D3(BJ) states of a free atom in the DFT code (1 atoms): 24 s on 8 vCPUs (AMD EPYC).", "HSE06+D3(BJ) single point of a clean slab, for its band edges, in the DFT code (120 atoms): 10 s on one H200."]}